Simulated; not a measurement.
{"subject": "a clean grain boundary", "material": "CoSi2 (fluorite)", "boundary": "Σ19 (331)[1-10] symmetric tilt boundary", "method": "Plane-wave PAW DFT in our DFT code, at 0 K, without vibrations or spin–orbit coupling. The cell is a periodic bicrystal of 66 atoms, with two equivalent boundaries about 14 Å apart. r²SCAN relaxed its atoms (to 0.01 eV/Å, from a shaken start in place of the program's test for saddles) and its third vector, with the other two held at r²SCAN's bulk lattice. The boundary's energy is the bicrystal's excess over the perfect crystal, on the same k-points in the plane. The work of separation is the energy to part one boundary into two faces in the same repeat, so it has no plastic work and no larger reconstruction. The faces are as the cut leaves them, and may keep part of the boundary. r²SCAN relaxed the faces on a coarser mesh, and their energy is on the bicrystal's. The values in PBEsol and RPBE are single points on r²SCAN's structures, scaled evenly to each method's own bulk volume. The bicrystal's mesh has 112 k-points, a Gaussian smearing of 0.15 eV is extrapolated to none, and the smooth cutoff's middle is 510 eV in r²SCAN, 450 eV in PBEsol and 450 eV in RPBE. The search for lower electronic states was on for these energies.", "search": "Potentials only proposed the structures. 1,786 trials, many with annealing, varied the grains' slide and the boundary's number of atoms, in repeats of up to 2 coincidence cells, at the crystal's own composition. Most ran on the learned potential NEP89, and the learned potential PET-MAD ranked the best. The first two searches, which were independent, ended on the same energy. No other form came close on the potential, and r²SCAN relaxed this one. The cut is the weakest that the potential found among 46 flat and wavy ones.", "lab_check": "Our energies of conducting compounds' boundaries have no lab check, as we found no usable measurement.", "our_tests": "These are of samples from all our crystals. Of 62 boundaries searched again, about three times as long and from other seeds, 4 fell by 3 to 5% in energy and no other by over 1%. In 30, grains 1.7 times as thick changed the energy by 1.3% on average (at most 6.5%), and the excess volume by 0.03 Å (10% of its mean). Relaxing 13 again, with no symmetry and the program's own tolerances and test for saddles, left 12 within 0.5%, while one grain of the other transformed. On six, VASP's r²SCAN was within 3% of our DFT code's in the work of separation, and in the energy within 4%, or 0.003 J/m² for a twin of 0.02.", "doubts": ["Its work of separation is an upper bound, as a larger repeat or a further search may find a weaker cut.", "Some of these results are doubtful; see the notes after them."], "geometry": {"relation": "The upper grain is the lower one turned by 180° about the boundary's normal.", "disorientation_deg": 26.5, "lower_grain's_directions": {"x": "[1-10]", "y": "[11-6]"}, "r²SCAN_lattice_constants_A": [5.316, 5.316, 5.316], "in_series": ["symmetric tilt about [1-10], at 153.5° (the tilt angle, which is 0° on (001))"]}, "boundary_energy_J_m2": {"r²SCAN": 0.903, "PBEsol": 0.859, "RPBE": 0.725}, "work_of_separation_J_m2": {"r²SCAN": 2.86, "PBEsol": 3.0, "RPBE": 2.23}, "agreement": "The methods agree on the sign of the boundary's energy, and span 20% of r²SCAN's value. The methods agree on the sign of the work of separation, and span 27% of r²SCAN's value.", "r²SCAN_form": {"about": "A bond joins unlike atoms within 2.88 Å, so any between like atoms go uncounted. An atom is disturbed if its nearest shells, of twelve or more atoms, lie, as a root mean square, over a tenth of the shortest bond from their places in either grain. A hole's radius is the distance from its middle to the nearest nucleus. Counts are for one boundary.", "excess_volume_A3_per_A2": 0.1, "repeat_in_coincidence_cells": 1, "repeat's_area_A2": 30.8, "the_boundary's_plane_is": "a mirror", "disturbed_atoms_per_nm2": 48.7, "net_bonds_missing_per_nm2": 6.5, "bonds_cut_in_separation_per_nm2": 13.0, "shortest_distances_A": {"bicrystal": {"Co–Co": 2.71, "Co–Si": 2.22, "Si–Si": 2.33}, "bulk": {"Co–Co": 3.76, "Co–Si": 2.3, "Si–Si": 2.66}}, "roomiest_hole's_radius_A": {"bicrystal": 2.44, "bulk": 2.3}}, "r²SCAN_sites": {"about": "The 9 most disturbed of the boundary's unlike sites, and then the bulk's.", "columns": ["element", "height_over_the_boundary_A", "in_each_repeat", "bonds", "shortest_bond_A", "mean_bond_A", "voronoi_volume_A3", "bader_charge_e"], "rows": [["Si", 0.0, 1, 4, 2.23, 2.24, 12.6, 0.57], ["Co", 0.0, 1, 8, 2.25, 2.32, 10.7, -1.08], ["Si", 0.0, 1, 4, 2.31, 2.39, 15.9, 0.44], ["Si", 1.17, 2, 3, 2.22, 2.25, 14.1, 0.42], ["Co", 1.36, 2, 7, 2.23, 2.28, 11.2, -1.04], ["Si", 1.67, 2, 4, 2.25, 2.31, 12.8, 0.56], ["Si", 2.78, 2, 4, 2.29, 2.31, 13.2, 0.55], ["Co", 2.37, 2, 8, 2.22, 2.32, 10.9, -1.08], ["Si", 2.16, 2, 4, 2.27, 2.29, 13.7, 0.58], ["Co", "bulk", null, 8, 2.3, 2.3, 10.6, -1.16], ["Si", "bulk", null, 4, 2.3, 2.3, 13.5, 0.58]]}, "r²SCAN_structure": {"about": "The relaxed bicrystal, in Cartesian Å. One boundary lies at z = 13.51, and the other at about 0.", "cell": [[3.759, 0.0, 0.0], [1.879, 8.192, 0.0], [0.0, 0.0, 27.025]], "atoms": ["Si 3.76 2.46 0.00", "Si 3.76 5.06 0.00", "Co 1.88 3.81 0.00", "Si 1.88 8.08 1.17", "Co 3.76 6.83 1.36", "Si 1.88 5.53 1.67", "Si 1.88 3.01 2.16", "Co 3.76 1.76 2.37", "Si 1.88 0.45 2.78", "Si 3.76 6.01 3.46", "Co 1.88 4.71 3.76", "Si 3.76 3.42 3.99", "Si 3.76 0.88 4.58", "Co 3.76 7.78 4.90", "Si 1.88 6.47 5.25", "Si 1.88 3.87 5.88", "Co 3.76 2.57 6.13", "Si 1.88 1.28 6.47", "Si 3.76 6.91 7.05", "Co 1.88 5.63 7.39", "Si 3.76 4.32 7.63", "Si 3.76 1.72 8.27", "Co 1.88 0.41 8.61", "Si 1.88 7.31 8.94", "Si 1.88 4.77 9.53", "Co 3.76 3.48 9.75", "Si 1.88 2.18 10.05", "Si 3.76 7.74 10.73", "Co 1.88 6.44 11.15", "Si 3.76 5.18 11.35", "Si 3.76 2.66 11.85", "Co 1.88 1.36 12.16", "Si 3.76 0.11 12.35", "Si 1.88 5.73 13.51", "Si 1.88 3.14 13.51", "Co 3.76 4.38 13.51", "Si 3.76 0.11 14.68", "Co 1.88 1.36 14.87", "Si 3.76 2.66 15.18", "Si 3.76 5.18 15.67", "Co 1.88 6.44 15.88", "Si 3.76 7.74 16.29", "Si 1.88 2.18 16.97", "Co 3.76 3.48 17.27", "Si 1.88 4.77 17.50", "Si 1.88 7.31 18.09", "Co 1.88 0.41 18.42", "Si 3.76 1.72 18.76", "Si 3.76 4.32 19.39", "Co 1.88 5.63 19.64", "Si 3.76 6.91 19.98", "Si 1.88 1.28 20.56", "Co 3.76 2.57 20.90", "Si 1.88 3.87 21.15", "Si 1.88 6.47 21.78", "Co 3.76 7.78 22.12", "Si 3.76 0.88 22.45", "Si 3.76 3.42 23.04", "Co 1.88 4.71 23.27", "Si 3.76 6.01 23.56", "Si 1.88 0.45 24.24", "Co 3.76 1.76 24.66", "Si 1.88 3.01 24.87", "Si 1.88 5.53 25.36", "Co 3.76 6.83 25.67", "Si 1.88 8.08 25.86"]}, "notes_on_the_results": {"doubts": ["So one of another composition may be lower."]}, "run_times": ["search for the boundary's low forms, on the learned potential NEP89 (in LAMMPS) and the learned potential PET-MAD, 2 runs: 749 to 874 s each on 16 vCPUs (AMD EPYC, Intel Xeon).", "r²SCAN relaxation of the bulk, in our DFT code (3 atoms): 19 s on 16 vCPUs (AMD EPYC).", "r²SCAN relaxation of one form of the boundary, with single points of it and of the perfect crystal, in our DFT code (66 atoms): 217 s on 16 vCPUs (AMD EPYC).", "r²SCAN single points of the bicrystal and the perfect crystal, in our DFT code (33 atoms): 458 s on 16 vCPUs (AMD EPYC).", "search for the weakest cut, on the learned potential PET-MAD (66 atoms): 66 s on 16 vCPUs (AMD EPYC).", "r²SCAN relaxation and single point of the cleaved cell, in our DFT code (66 atoms): 590 s on 16 vCPUs (AMD EPYC).", "PBEsol relaxation of the bulk, in our DFT code (3 atoms): 15 s on 16 vCPUs (AMD EPYC).", "PBEsol single points of the bicrystal and the perfect crystal, in our DFT code (66 atoms): 162 s on 16 vCPUs (AMD EPYC).", "PBEsol single point of the cleaved cell, in our DFT code (66 atoms): 184 s on 16 vCPUs (AMD EPYC).", "RPBE relaxation of the bulk, in our DFT code (3 atoms): 15 s on 16 vCPUs (AMD EPYC).", "RPBE single points of the bicrystal and the perfect crystal, in our DFT code (66 atoms): 159 s on 16 vCPUs (AMD EPYC).", "RPBE single point of the cleaved cell, in our DFT code (66 atoms): 151 s on 16 vCPUs (AMD EPYC)."]}